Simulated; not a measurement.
{"material": "R-3m RbErO₂(0001) on Imma Ca₃GeO(110)", "family": "junctions of semiconductors and insulators", "design": {"substrate": "Ca3GeO", "film": "RbErO2", "fit": 1}, "method": "One abrupt interface between two stoichiometric slabs in vacuum, at 0 K, with the film strained to the substrate. Indices are on the axes of each space group's standard setting. Each crystal was relaxed beforehand in r²SCAN+rVV10 in VASP. The learned potential PET-MAD ranked its faces and endings, and with D3 chose the arrangement, and but for magnetic metals and some other magnets set the film's thinning and inner displacements and each slab's far face, which DFT holds as they are. r²SCAN+rVV10 in our DFT code (PAW, 480 eV, dipole correction) relaxed up to 6 Å on each side of the interface, and the same atoms of each slab alone, for up to three pairs of endings. The values are those of the pair with the highest work of separation less the cost of its two cuts, which is the potential's less what the bare slabs gain in DFT. Band edges are those of the unstrained bulk crystals in HSE06, plus any spin–orbit shift from r²SCAN in VASP, lined up by the atoms' potentials in each slab's middle, and followed to the interface along any field there.", "check_against_measurements": {"summary": "The valence offsets were compared with published measurements on 103 pairs, whatever face was measured, and the conduction offsets on 40, many of them derived from measured gaps. They were 0.91 and 0.93 eV off (root mean square). Half of the valence offsets were within 0.38 eV, but 19 missed by over 1 eV, and the worst by 3.9 eV. Sorted afterwards, those with a face that is said to be made neutral by a partly filled plane, or with a warning of a field, did no better than predicting no change, and those with a gap of over 6 eV were about 1.2 eV off. The work and the dipole are unchecked. About a fifth of the library was added after this comparison: most of its magnets, ordered alloys and semimetals, every crystal of over 24 atoms, and those with Pr, Nd or a noble gas.", "properties": {"valence offset": {"bar": "missed, with a mean error in a change of 0.92 eV, against a bar of 0.35 and 1.76 for predicting no change", "least_change_taken_as_resolved": "0.95 eV"}, "conduction offset": {"bar": "missed, with a mean error in a change of 0.70 eV, against a bar of 0.35 and 1.42 for predicting no change", "least_change_taken_as_resolved": "0.95 eV"}}}, "known_limit": "Where our DFT code holds a lanthanide's 4f shell in the core, it uses pslibrary's PAW files with an added f projector. That projector was set by agreement with VASP, so a repeat in VASP isn't wholly independent. Our DFT code often warns that a k-mesh, which is shifted off Γ, lacks the crystal's symmetry. For 107 bulk crystals with that warning, the HSE06 gaps were within 0.1 eV of VASP's. Its effect on the slabs is untested.", "warnings": ["The 4f electrons of Er are held in the core, as for a trivalent atom, by pslibrary's PAW files with an added f projector that was set by agreement with VASP.", "Nothing tests how far the two crystals would react in time, or whether this interface could be grown. Other faces, endings or oxygen contents can give very different values."], "caution": "Some of these results are doubtful; see the notes after them.", "substrate": {"formula": "Ca3GeO", "space_group": "Imma", "lattice_lengths_A": [6.639, 9.387, 6.67], "face": "(110)", "cells_in_the_ending": 2, "outer_planes_before_relaxing": "Ca₃Ge, O₂ at 1.4 Å, Ca₆Ge₂ at 2.7 Å", "on_the_relaxed_bare_face": "each element's outermost atom lies at a depth of 0.0 Å for Ca, 0.1 Å for Ge and 1.3 Å for O", "hse06_gap_eV": 0.61, "r2scan_rvv10_gap_without_spin_orbit_coupling_eV": 0.4, "spin_orbit_coupling_included": true, "bare_ionisation_energy_eV": 2.65, "bare_electron_affinity_eV": 2.04}, "film": {"formula": "RbErO2", "space_group": "R-3m", "lattice_lengths_A": [3.425, 3.425, 19.4], "face": "(0001)", "cells_in_the_ending": 2, "outer_planes_before_relaxing": "Rb, O₂ at 2.1 Å", "on_the_relaxed_bare_face": "each element's outermost atom lies at a depth of 0.0 Å for Rb, 1.8 Å for O and 2.9 Å for Er", "note": "The lattice lengths are the unstrained crystal's, and the bare levels the strained film's.", "hse06_gap_eV": 5.09, "r2scan_rvv10_gap_without_spin_orbit_coupling_eV": 4.09, "spin_orbit_coupling_included": true, "bare_ionisation_energy_eV": 2.02, "bare_electron_affinity_eV": -3.07}, "fit": "8 cells of RbErO₂(0001) on 2 of Ca₃GeO(110), with [1-210] along [001], in 76.7 Å² and 186 atoms; the film is strained by −2.6% and −3.1% in the plane and +1.5% along its normal", "values": {"valence_offset_eV": -0.69, "conduction_offset_eV": 3.79, "work_of_separation_J_per_m2": 0.2, "shortest_distance_across_A": 3.83, "interface_dipole_eV": -1.31, "alignment": "straddling (type I), with the lower conduction edge in Ca₃GeO and the higher valence edge in Ca₃GeO"}, "standard_errors": {}, "definitions": {"valence_offset_eV": "The film's valence edge less the substrate's.", "conduction_offset_eV": "The film's conduction edge less the substrate's.", "work_of_separation_J_per_m2": "The energy to part the interface into two relaxed slabs, with the film still strained.", "shortest_distance_across_A": "The shortest distance between an atom of the substrate and one of the film.", "interface_dipole_eV": "How far joining raises the film's levels against the substrate's, from where a common vacuum level puts them."}, "search": ["the learned potential PET-MAD, with D3's dispersion, relaxed 64 placings of 2 pairs of endings, and has a work of separation of 0.28 J/m² for this one", "Ca₃GeO(110) is made neutral by a partly filled outer plane, and ends, before relaxing and in 2 cells of its face, in Ca₃Ge, O₂ at 1.4 Å, Ca₆Ge₂ at 2.7 Å", "RbErO₂(0001) is made neutral by a partly filled outer plane, and ends, before relaxing and in 2 cells of its face, in Rb, O₂ at 2.1 Å", "the potential has no spin, and was given Y in place of Er"], "other_endings": ["in the same DFT with Ca₃GeO ending in O, Ca₆Ge₂ at 1.4 Å, O₂ at 2.7 Å, which ranks 0.02 J/m² behind: valence offset −0.39 eV, conduction offset +4.09 eV, dipole −1.77 eV and work of separation 0.25 J/m², with a bare ionisation energy of 3.40 eV for Ca₃GeO and Rb–O nearest across (its joined cell's furthest atom, of Ca, moved 0.38 Å; less sure, for states deep in a bare slab's gap)"], "bonding": "shortest distance across 3.83 Å (Rb–Ge, the film's atom first); contacts within 1.17 times their covalent radii and 0.7 Å of both atoms' shortest: Rb–Ge 1.3 per nm² at 3.83 Å, Rb–Ca 2.6 per nm² at 4.42–4.48 Å", "structure": {"cell_A": [[-3.347, 5.77, 0.0], [-9.945, -5.77, 0.0], [0.0, 0.0, 60.48]], "symbols": "Ca Ge Ca Ca O O Ca Ca Ca Ge Ca Ge Ca Ca O O Ca Ca Ca Ge Ca Ge Ca Ca O O Ca Ca Ca Ge Ca Ge Ca Ca O O Ca Ca Ca Ge Ca Ge Ca Ca O O Ca Ca Ca Ge Ca Ge Ca Ca O O Ca Ca Ca Ge Ca Ge Ca Ca O O Ca Ca Ca Ge Ca Ge Ca Ca O O Ca Ca Ca Ge Ca Ge Ca Ca O O Ca Ca Ge Ca Rb O O Er Er O O Rb Rb O O Er Er O O Rb Rb O O Er Er O O Rb Rb O O Er Er O O Rb Rb O O Er Er O O Rb Rb O O Er Er O O Rb Rb O O Er Er O O Rb Rb O O Er Er O O Rb Rb O O Er Er O O Rb Rb O O Er Er O O Rb Rb O O Er Er O O Rb Rb O O Er Er O O Rb", "substrate_atoms": 90, "positions_from_the_learned_potential_A": [[-8.52, -4.51, 6.77], [-9.96, -1.9, 6.72], [-2.88, 3.49, 6.65], [-7.12, -1.42, 6.93], [-6.8, -3.59, 7.95], [-3.25, 2.0, 8.12], [-3.37, -0.02, 8.96], [-10.0, -0.09, 9.03], [-8.25, 2.61, 9.23], [-3.31, 5.63, 9.27], [-11.31, -3.2, 9.22], [-6.57, 0.04, 9.42], [-4.76, 2.85, 9.51], [-8.11, -2.81, 9.61], [-6.66, 3.83, 10.55], [-9.93, -1.91, 10.69], [-5.07, -1.01, 11.84], [-11.75, -1.05, 11.83], [-1.78, -0.71, 11.94], [-9.96, 1.93, 12.04], [-8.45, -0.69, 12.02], [-3.3, 1.9, 12.06], [-6.51, 2.01, 12.11], [-9.8, -3.76, 12.11], [-9.94, -5.77, 13.35], [-6.64, 0.0, 13.35], [-6.78, -2.01, 14.58], [-3.48, 3.76, 14.58], [-11.49, 0.72, 14.7], [-6.65, 3.84, 14.7], [-4.84, 0.72, 14.7], [-9.95, -1.93, 14.7], [-8.16, 1.05, 14.82], [-1.52, 1.05, 14.82], [-6.63, -3.84, 16.06], [-3.33, 1.92, 16.06], [-8.44, -2.97, 17.29], [-5.14, 2.8, 17.29], [-5.11, -2.64, 17.41], [-9.95, -5.76, 17.41], [-11.76, -2.64, 17.41], [-6.65, 0.01, 17.41], [-9.82, 0.09, 17.53], [-3.18, 0.09, 17.53], [-3.31, -1.92, 18.77], [-9.96, -1.92, 18.77], [-10.1, -3.93, 20.0], [-6.8, 1.84, 20.0], [-4.86, 4.56, 20.12], [-9.97, 1.92, 20.12], [-8.16, -1.21, 20.12], [-3.32, 1.92, 20.12], [-11.48, -0.88, 20.24], [-4.83, -0.88, 20.24], [-9.94, -5.77, 21.48], [-6.64, 0.0, 21.48], [-1.81, 0.88, 22.71], [-8.46, 0.88, 22.71], [-8.43, -4.56, 22.83], [-3.32, -1.91, 22.83], [-5.13, 1.21, 22.83], [-9.96, -1.91, 22.83], [-3.19, 3.93, 22.95], [-6.49, -1.84, 22.95], [-9.98, 1.92, 24.19], [-3.33, 1.92, 24.19], [-3.35, -0.13, 25.31], [-10.04, -0.09, 25.4], [-8.18, 2.64, 25.52], [-0.02, 0.02, 25.45], [-1.54, 2.66, 25.63], [-6.65, 0.02, 25.46], [-4.86, 2.89, 25.73], [-8.2, -2.88, 25.72], [-3.32, -1.91, 26.84], [-9.94, -1.87, 27.01], [-5.12, -0.89, 27.84], [-11.81, -0.81, 28.0], [-1.89, -0.62, 28.26], [-6.64, -3.84, 28.12], [-8.33, -0.65, 28.27], [-3.34, 2.09, 28.26], [-6.67, 2.09, 28.55], [-9.94, -3.73, 28.72], [-0.06, -0.03, 29.38], [-6.42, -0.16, 29.53], [-6.16, -2.27, 30.54], [-3.66, 4.17, 30.8], [-6.6, 3.86, 30.96], [-4.67, 0.75, 30.7], [-10.91, -2.89, 53.83], [-2.47, 3.76, 51.87], [-0.9, 0.93, 51.97], [-9.12, -3.91, 50.83], [-2.51, 1.86, 50.69], [-10.76, -2.96, 49.52], [-4.2, 2.84, 49.57], [-0.84, 0.9, 47.46], [-2.51, 3.78, 47.46], [-2.5, 1.86, 45.34], [-9.13, -3.91, 45.34], [-4.17, 2.82, 44.18], [-10.79, -2.95, 44.18], [-0.84, 0.9, 43.01], [-2.51, 3.78, 43.01], [-9.12, -3.91, 40.89], [-2.5, 1.86, 40.89], [-10.81, -2.93, 38.86], [-12.43, -0.08, 38.82], [-2.52, 3.79, 37.52], [-0.83, 0.89, 37.68], [-9.15, -3.89, 36.51], [-2.43, 1.83, 36.41], [-10.61, -3.05, 34.53], [-9.26, -0.01, 53.83], [-10.77, 0.87, 51.87], [-9.19, -1.96, 51.97], [-7.47, -1.03, 50.83], [-10.81, -1.02, 50.69], [-9.11, -0.08, 49.52], [-12.49, -0.04, 49.57], [-9.13, -1.99, 47.46], [-10.81, 0.9, 47.46], [-10.8, -1.02, 45.34], [-7.48, -1.02, 45.34], [-12.46, -0.06, 44.18], [-9.14, -0.06, 44.18], [-9.13, -1.98, 43.01], [-10.8, 0.9, 43.01], [-7.47, -1.02, 40.89], [-10.8, -1.02, 40.89], [-9.16, -0.05, 38.87], [-7.44, -2.96, 38.81], [-10.81, 0.91, 37.56], [-9.12, -1.98, 37.68], [-7.53, -0.99, 36.48], [-10.74, -1.05, 36.42], [-9.15, -0.05, 34.52], [-7.61, 2.88, 53.83], [-5.77, -2.01, 51.87], [-7.54, 0.93, 51.97], [-5.82, 1.86, 50.83], [-9.16, 1.86, 50.69], [-7.46, 2.81, 49.52], [-7.5, -2.93, 49.57], [-7.48, 0.9, 47.46], [-5.81, -1.99, 47.46], [-9.15, 1.86, 45.34], [-5.83, 1.86, 45.34], [-7.47, -2.95, 44.18], [-7.49, 2.82, 44.18], [-7.48, 0.9, 43.01], [-5.81, -1.98, 43.01], [-5.82, 1.86, 40.89], [-9.15, 1.86, 40.89], [-7.52, 2.84, 38.85], [-5.79, -0.08, 38.81], [-5.82, -1.98, 37.5], [-7.47, 0.9, 37.67], [-5.85, 1.89, 36.51], [-9.1, 1.83, 36.42], [-7.3, 2.72, 34.47], [-2.61, -0.01, 53.83], [-4.12, 0.87, 51.87], [-5.89, 3.81, 51.97], [-4.17, 4.74, 50.83], [-4.16, -1.02, 50.69], [-2.47, -0.08, 49.52], [-5.85, -0.04, 49.57], [-5.83, 3.78, 47.46], [-4.16, 0.9, 47.46], [-4.15, -1.02, 45.34], [-4.18, 4.74, 45.34], [-5.82, -0.06, 44.18], [-2.49, -0.06, 44.18], [-5.83, 3.78, 43.01], [-4.16, 0.9, 43.01], [-4.18, 4.75, 40.89], [-4.15, -1.02, 40.89], [-2.52, -0.05, 38.87], [-4.14, 2.81, 38.82], [-4.16, 0.9, 37.53], [-5.83, 3.78, 37.67], [-4.21, 4.78, 36.5], [-4.09, -1.06, 36.42], [-2.43, -0.13, 34.49]], "relaxed_positions_A": [[-8.52, -4.51, 6.77], [-9.96, -1.9, 6.72], [-2.88, 3.49, 6.65], [-7.12, -1.42, 6.93], [-6.8, -3.59, 7.95], [-3.25, 2.0, 8.12], [-3.37, -0.02, 8.96], [-10.0, -0.09, 9.03], [-8.25, 2.61, 9.23], [-3.31, 5.63, 9.27], [-11.31, -3.2, 9.22], [-6.57, 0.04, 9.42], [-4.76, 2.85, 9.51], [-8.11, -2.81, 9.61], [-6.66, 3.83, 10.55], [-9.93, -1.91, 10.69], [-5.07, -1.01, 11.84], [-11.75, -1.05, 11.83], [-1.78, -0.71, 11.94], [-9.96, 1.93, 12.04], [-8.45, -0.69, 12.02], [-3.3, 1.9, 12.06], [-6.51, 2.01, 12.11], [-9.8, -3.76, 12.11], [-9.94, -5.77, 13.35], [-6.64, 0.0, 13.35], [-6.78, -2.01, 14.58], [-3.48, 3.76, 14.58], [-11.49, 0.72, 14.7], [-6.65, 3.84, 14.7], [-4.84, 0.72, 14.7], [-9.95, -1.93, 14.7], [-8.16, 1.05, 14.82], [-1.52, 1.05, 14.82], [-6.63, -3.84, 16.06], [-3.33, 1.92, 16.06], [-8.44, -2.97, 17.29], [-5.14, 2.8, 17.29], [-5.11, -2.64, 17.41], [-9.95, -5.76, 17.41], [-11.76, -2.64, 17.41], [-6.65, 0.01, 17.41], [-9.82, 0.09, 17.53], [-3.18, 0.09, 17.53], [-3.31, -1.92, 18.77], [-9.96, -1.92, 18.77], [-10.1, -3.93, 20.0], [-6.8, 1.84, 20.0], [-4.86, 4.56, 20.12], [-9.97, 1.92, 20.12], [-8.16, -1.21, 20.12], [-3.32, 1.92, 20.12], [-11.48, -0.88, 20.24], [-4.83, -0.88, 20.24], [-9.94, -5.77, 21.48], [-6.64, 0.0, 21.48], [-1.81, 0.88, 22.71], [-8.46, 0.88, 22.71], [-8.43, -4.56, 22.83], [-3.32, -1.91, 22.83], [-5.13, 1.21, 22.83], [-9.96, -1.91, 22.83], [-3.19, 3.93, 22.95], [-6.49, -1.84, 22.95], [-9.98, 1.92, 24.19], [-3.33, 1.92, 24.19], [-3.36, -0.13, 25.32], [-10.06, -0.09, 25.42], [-8.19, 2.65, 25.53], [-0.02, 0.02, 25.47], [-1.55, 2.66, 25.62], [-6.66, 0.01, 25.5], [-4.87, 2.91, 25.72], [-8.22, -2.87, 25.7], [-3.33, -1.91, 26.85], [-9.95, -1.89, 27.01], [-5.1, -0.9, 27.92], [-11.83, -0.84, 28.04], [-1.88, -0.64, 28.27], [-6.66, -3.84, 28.13], [-8.33, -0.68, 28.29], [-3.36, 2.1, 28.3], [-6.67, 2.06, 28.55], [-9.94, -3.76, 28.64], [-0.06, -0.03, 29.41], [-6.44, -0.19, 29.57], [-6.2, -2.3, 30.6], [-3.72, 4.24, 30.88], [-6.64, 3.88, 30.91], [-4.74, 0.75, 30.78], [-10.89, -2.91, 53.77], [-2.46, 3.74, 51.81], [-0.88, 0.91, 51.9], [-9.1, -3.93, 50.77], [-2.5, 1.85, 50.62], [-10.75, -2.98, 49.45], [-4.19, 2.83, 49.5], [-0.82, 0.88, 47.39], [-2.5, 3.77, 47.39], [-2.49, 1.84, 45.28], [-9.11, -3.93, 45.28], [-4.16, 2.81, 44.11], [-10.78, -2.96, 44.11], [-0.82, 0.88, 42.94], [-2.5, 3.77, 42.94], [-9.11, -3.93, 40.83], [-2.49, 1.84, 40.83], [-10.8, -2.94, 38.75], [-12.42, -0.09, 38.7], [-2.51, 3.78, 37.48], [-0.82, 0.88, 37.63], [-9.15, -3.89, 36.46], [-2.43, 1.82, 36.38], [-10.63, -3.05, 34.55], [-9.24, -0.02, 53.77], [-10.75, 0.86, 51.81], [-9.18, -1.97, 51.9], [-7.46, -1.04, 50.77], [-10.79, -1.04, 50.62], [-9.1, -0.09, 49.45], [-12.48, -0.06, 49.5], [-9.12, -2.0, 47.39], [-10.79, 0.88, 47.39], [-10.79, -1.04, 45.28], [-7.46, -1.04, 45.28], [-12.45, -0.08, 44.11], [-9.13, -0.08, 44.11], [-9.12, -2.0, 42.94], [-10.79, 0.88, 42.94], [-7.46, -1.04, 40.83], [-10.79, -1.04, 40.83], [-9.15, -0.06, 38.75], [-7.42, -2.98, 38.7], [-10.8, 0.89, 37.49], [-9.11, -2.0, 37.63], [-7.51, -1.01, 36.45], [-10.72, -1.07, 36.36], [-9.02, -0.11, 34.53], [-7.6, 2.86, 53.77], [-5.76, -2.03, 51.81], [-7.53, 0.91, 51.9], [-5.81, 1.84, 50.77], [-9.15, 1.85, 50.62], [-7.45, 2.79, 49.45], [-7.48, -2.94, 49.5], [-7.47, 0.88, 47.39], [-5.8, -2.0, 47.39], [-9.14, 1.84, 45.28], [-5.81, 1.84, 45.28], [-7.45, -2.96, 44.11], [-7.48, 2.81, 44.11], [-7.47, 0.88, 42.94], [-5.8, -2.0, 42.94], [-5.81, 1.84, 40.83], [-9.14, 1.84, 40.83], [-7.51, 2.82, 38.75], [-5.78, -0.1, 38.71], [-5.8, -1.99, 37.47], [-7.46, 0.88, 37.62], [-5.84, 1.87, 36.48], [-9.08, 1.81, 36.37], [-7.3, 2.74, 34.5], [-2.6, -0.02, 53.77], [-4.11, 0.86, 51.81], [-5.88, 3.8, 51.9], [-4.16, 4.72, 50.77], [-4.15, -1.04, 50.62], [-2.45, -0.09, 49.45], [-5.84, -0.06, 49.5], [-5.82, 3.77, 47.39], [-4.15, 0.88, 47.39], [-4.14, -1.04, 45.28], [-4.17, 4.73, 45.28], [-5.8, -0.08, 44.11], [-2.48, -0.08, 44.11], [-5.82, 3.77, 42.94], [-4.15, 0.88, 42.94], [-4.16, 4.73, 40.83], [-4.14, -1.04, 40.83], [-2.5, -0.06, 38.76], [-4.12, 2.8, 38.71], [-4.15, 0.89, 37.5], [-5.81, 3.77, 37.63], [-4.21, 4.77, 36.46], [-4.08, -1.06, 36.39], [-2.44, -0.12, 34.53]], "largest_force_eV_per_A": 0.011}, "notes_on_the_results": {"warnings": ["Ca₃GeO's bare levels, and so the dipole, are those of its partly filled plane, and may be far from a real surface's. So may the line-up, where the crystals hardly bond.", "In the slab of RbErO₂, the elements' potentials have shifted from the bulk's by amounts that differ by 0.33 eV, and their mean places its edges.", "Alone, the slab of RbErO₂ has states deep in its gap, as a face that isn't fully reconstructed does. Its bare levels, the dipole and the work may therefore be far from a real surface's, and so may the line-up where the crystals hardly bond.", "The joined cell has next to no gap in r²SCAN, so the offsets depend on how the states there are filled."]}, "run_times": ["structure search with the learned potential PET-MAD and D3 (186 atoms): 441 s on 16 vCPUs (AMD EPYC).", "r²SCAN+rVV10 potentials and edges of a bulk crystal in our DFT code, 2 runs (4 to 10 atoms): 5 to 11 s each on 16 vCPUs (AMD EPYC).", "HSE06 band edges of a bulk crystal in our DFT code (10 atoms): 8 s on 16 vCPUs (AMD EPYC).", "HSE06 band edges of a bulk crystal in our DFT code (4 atoms): 30 s on 16 vCPUs (Intel Xeon).", "r²SCAN+rVV10 relaxation of a slab in our DFT code, 3 runs (90 to 186 atoms): 146 to 2,187 s each on 16 vCPUs (AMD EPYC).", "r²SCAN+rVV10 single point of a slab in our DFT code, 3 runs (90 to 186 atoms): 70 to 687 s each on 16 vCPUs (AMD EPYC).", "r²SCAN+rVV10 relaxation of a slab in our DFT code, 3 runs (96 to 186 atoms): 774 to 9,636 s each on 16 vCPUs (AMD EPYC).", "r²SCAN+rVV10 single point of a slab in our DFT code, 2 runs (96 to 186 atoms): 299 to 5,131 s each on 16 vCPUs (AMD EPYC, Intel Xeon)."]}